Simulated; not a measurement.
{"formula": "NbPt6Cu", "space_group": "P4/mmm", "property": "orbital make-up of the electronic states", "method": {"name": "r²SCAN, with Löwdin's projections of the states", "program": "our DFT code", "known_error": "In our tests on 61 crystals, our DFT code and VASP agreed within 0.05 eV on a centre and 1 point on a share nine times in ten, but another choice of orbitals often changes a share by 10 to 60% of itself, and typically moves a centre by 0.1 eV, or by 0.3 for an early metal's d and 0.7 for a metal's p."}, "notes": ["Our DFT code projects the states on free atoms' orbitals, made orthogonal by Löwdin's method, and our own script averages over energy, so counts and shares are approximate.", "A shell's centre is the mean energy of the middle 80% of its filled states, over all its element's atoms, and its marks are the means around their 10% and 90% points. Its count includes its share of the bonds, so a formally empty shell has one too.", "Energies are from the Fermi level, and states are counted down to −12 eV, or −17 for Nb 4d. A shell may have gaps between its marks, so its centre is a mean and needn't be a level. Weight in a distant band can pull a mark far out, and the centre too.", "Densities of states are of both spins, and are converged to about 5%, except beside narrow peaks and in dips. Those at the Fermi level are averaged over about 0.1 eV, so beside a steep edge they take in its tail.", "The rest of the states lies in shells that aren't named, such as most elements' outer s, or in no orbital, as between the atoms. Most metals' empty p shells aren't projected on, so their neighbours' counts and shares take in part of that weight.", "These states are calculated without spin–orbit coupling, which would split Pt 5d."], "values": {"filled_shells": {"Nb 4d": {"electrons_per_atom": 4.0, "centre_eV": -3.87, "lower_mark_eV": -6.7, "upper_mark_eV": -0.9}, "Pt 5d": {"electrons_per_atom": 8.9, "centre_eV": -3.65, "lower_mark_eV": -6.2, "upper_mark_eV": -1.0}, "Cu 3d": {"electrons_per_atom": 9.8, "centre_eV": -2.0, "lower_mark_eV": -3.8, "upper_mark_eV": -0.9}}, "states_at_the_fermi_level_per_eV_per_atom": 0.81, "mean_states_per_eV_per_atom_in_ranges_from_the_fermi_level": {"−1.5 to 0 eV": 1.12, "−0.3 to 0 eV": 0.92, "0 to 0.3 eV": 0.57, "0 to 1.5 eV": 0.53}, "shares_at_the_fermi_level_percent": {"Pt 5d": 76, "Nb 4d": 8, "Cu 3d": 6, "the rest": 9}, "states_at_the_fermi_level_per_eV_per_atom_of_its_element": {"Nb 4d": 0.52, "Pt 5d": 0.83, "Cu 3d": 0.42}}, "structure": {"cell": {"a": 3.943, "c": 7.729}, "sites": [["Nb", "1a", 0, 0, 0], ["Pt", "1c", 0.5, 0.5, 0], ["Pt", "1d", 0.5, 0.5, 0.5], ["Pt", "4i", 0, 0.5, 0.2508], ["Cu", "1b", 0, 0, 0.5]], "relaxed_in": "r²SCAN", "starting_structure": "a guess, made by putting other elements into another crystal's structure, and relaxing or resizing it with learned potentials"}, "ground_state": {"method": "r²SCAN", "program": "our DFT code", "energy_above_hull_meV_per_atom": 0, "magnetic_order": "none"}, "notes_on_the_results": {"notes": ["Within 1.5 eV of the Fermi level the density of states, per eV and atom and averaged over about 0.1 eV, is highest (1.60) at −1.20 eV. Within 1.5 eV of the Fermi level it is lowest (0.21) at +0.60 eV."]}, "run_times": {"this_property": ["Our DFT code, r²SCAN single point with density of states (8 atoms, 405 k-points, 2,601-point k-mesh for the density of states): 16 s on 16 vCPUs (AMD EPYC)."]}}